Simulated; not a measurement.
{"formula": "BaSrHg4", "space_group": "P6/mmm", "property": "Bader charges", "method": {"name": "r²SCAN, with Bader's analysis of the density", "program": "our DFT code", "known_error": "In our tests on over 100 crystals, our DFT code's and VASP's mean charges of an element differed by 0.01 e in the median, and by about 0.3 e at most, in perchlorates, where our DFT code's match a calculation with all the electrons."}, "notes": ["A Bader charge is not an oxidation state: in a salt it's usually smaller, and in an alloy it also counts how the atoms share the space.", "Our own script averages the atoms' charges, and gives any maximum of the density on a bond between two like atoms of a non-metal or metalloid to those atoms.", "Electrons between the atoms, as in an electride, count as an atom's unless the density has a maximum there.", "The values leave out spin–orbit coupling."], "caution": "The crystal's structure or ground state is in some doubt; see the notes after the results.", "structure": {"cell": {"a": 5.091, "c": 8.176}, "sites": [["Ba", "1a", 0, 0, 0], ["Sr", "1b", 0, 0, 0.5], ["Hg", "4h", "1/3", "2/3", 0.2712]], "relaxed_in": "r²SCAN", "starting_structure": "a guess, made by putting other elements into another crystal's structure, and relaxing or resizing it with learned potentials"}, "values": {"mean_charges_e": {"Ba": 1.31, "Sr": 1.41, "Hg": -0.68}, "mean_basin_volumes_Å3": {"Ba": 29.5, "Sr": 20.4, "Hg": 33.4}}, "ground_state": {"method": "r²SCAN", "program": "our DFT code", "energy_above_hull_meV_per_atom": 0, "magnetic_order": "none"}, "notes_on_the_results": {"notes": ["The remaining notes are on the crystal's structure and ground state.", "Learned potentials relaxed some other structures of this formula and put them higher, and DFT didn't calculate them, so one may still be lower."]}, "run_times": {"this_property": ["Our DFT code, r²SCAN single point with Bader charges (6 atoms, 600 k-points): 32 s on 4 vCPUs (Intel Xeon)."]}}